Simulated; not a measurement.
{"formula": "FrInH4", "space_group": "I4_1/amd", "property": "band gap", "method": {"name": "HSE06, without phonons or spin–orbit coupling, but for the values that name the coupling", "program": "dft", "known_error": "In our tests on crystals other than halides to which it gave 4 to 6 eV, HSE06 missed 14 measured band gaps by 0.4 eV on average, nearly always too narrow, and 28 edges of absorption by as much, either way."}, "notes": ["HSE06's band edges were sought on its k-mesh, at points where the ground state's bands lie at or near their edges, and where its own levels pointed to a narrower gap. So a place that symmetry doesn't fix is usually taken from those bands, and is only rough.", "The change that spin–orbit coupling makes to the gap is from HSE06 made self-consistent with it.", "Coordinates of k are in the reciprocal axes of the conventional cell.", "The remaining notes are on the crystal's structure and ground state.", "Nearly all the compounds of Fr from which the hull is built are copies of like elements' compounds, so a missing competing phase is likelier than usual."], "structure": {"origin_choice": 2, "cell": {"a": 5.893, "c": 15.111}, "sites": [["Fr", "4a", 0, 0.75, 0.125], ["In", "4b", 0, 0.25, 0.375], ["H", "16h", 0, 0.0008, 0.3095]], "relaxed_in": "r²SCAN", "starting_structure": "a guess, made by putting other elements into another crystal's structure, with its cell estimated from like compounds, by learned potentials and a fit to DFT's volumes"}, "values": {"band_gap_eV": 5.05, "gap_type": "indirect", "valence_top_at": "near k = (0.25, 0.25, 0)", "conduction_bottom_at": "Γ", "least_direct_gap_eV": 5.3, "least_direct_gap_at": "Γ", "band_gap_with_spin_orbit_eV": 5.05, "least_direct_gap_with_spin_orbit_eV": 5.22}, "ground_state": {"method": "r²SCAN", "program": "dft", "energy_above_hull_meV_per_atom": 0, "band_gap_eV": 4.46, "band_gap_with_spin_orbit_eV": 4.46, "magnetic_order": "none"}, "run_times": {"this_property": ["HSE06 single point with band energies, 2 runs (12 atoms): 13 s (32 k-points, bands at 2 k-points) and 16 s (16 k-points, bands at 1 k-point) on 16 vCPUs (Intel Xeon).", "HSE06+SOC single point with band energies (12 atoms, 16 k-points, bands at 1 k-point): 3.4 min on 32 vCPUs (Intel Xeon).", "Together these used 2.0 vCPU-hours."]}}